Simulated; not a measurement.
{"property": "how strain changes a point defect's energies", "host": "α-quartz", "formula": "SiO2", "defect": "As on a site of Si paired with an interstitial O", "symbol": "As_Si–O_i", "method": "Plane-wave PAW DFT, in a supercell of 144 sites with one k-point away from Γ, Gaussian smearing of 0.01 eV and no symmetry, at 0 K and without vibrations, dispersion or spin–orbit coupling. Each charge starts from its own lowest site, structure and spin, which a search of many sites, rebonded shapes and random moves had found in r²SCAN and HSE06, without strain and with an older build. HSE06 relaxed the atoms to 0.005 eV/Å without strain, and to 0.01 at each strain of the series. DD-r²SCAN and r²SCAN each moved the atoms again, without strain. Each method has its own lattice and elastic constants, and its cutoff's middle is 510 eV in HSE06, 570 eV in DD-r²SCAN and 570 eV in r²SCAN. DD-r²SCAN is a dielectric-dependent global hybrid on r²SCAN, whose 41.7% of exact exchange is the inverse of r²SCAN's optical permittivity. G₀W₀ gives only the slope of the host's gap, on r²SCAN's orbitals and lattice and among 4×4×2 k-points, and warned that its gap or screening isn't converged. Each relaxed cell was searched for lower electronic states, with an open shell's net spin held. A strained one starts from the unstrained structure and magnetic order, so another form may come lower under strain. Dipoles come from the stress less the perfect supercell's, averaged over the defect's own symmetry. Charged formation energies have Kumagai and Oba's correction, with r²SCAN's static permittivity and its slope in the strain. Their dipoles take the band edge's own slope, in place of the program's estimated offset.", "known_error": "Against measurements, and as a share of their mean size, HSE06 missed the volumes of 12 dopants in Si, Ge, GaAs and diamond by 20% on average, the pressure shifts of 16 levels in Si, Ge, GaAs and InP by 19%, and the traceless dipoles of 6 defects in Si and diamond by 26%, with every clear sign right. Most of those levels' shifts are largely the band's own. No other host was checked, and so no oxide or nitride.", "definitions": "Strain and stress are positive in tension. The conventional cell's a lies along x and its b in the plane of x and y, and tensors are listed as xx, yy, zz, yz, xz and xy. The elastic dipole is minus the formation energy's slope in the strain, with the atoms' chemical potentials fixed. The relaxation volume is that energy's slope in the pressure, where 1 Å³ is 6.24 meV/GPa. It's the crystal's change of volume at a fixed number of sites. An atom's listed neighbours are only its nearest, and may leave out bonds that are over about a tenth longer. A charged defect's values depend on where its electrons go, and have the Fermi level tied to the valence band's top unless they name the conduction band. Where a strain splits either edge, dipoles and slopes take its mean, while the series takes the highest valence state and the lowest conduction one. Under biaxial strain the crystal is a film on the named plane with a free face, and under uniaxial stress a bar along the named direction with free sides, both by linear elasticity. Slopes are for the printed orientation under each equivalent plane or direction. The series takes at each sign the one that lowers the energy most, as if the defect could turn. Each charge is oriented and turned by itself, so the difference of two charges' printed slopes needn't be a level's. The values hold only for the printed form and its copies under the host's symmetry. Any form on an unlike site or along an unlike bond wasn't strained, though it can lie close in energy and have slopes of the other sign.", "notes": ["In this host relaxation volumes, and the slopes that follow from them, can depend on the supercell's size. In r²SCAN a larger supercell changed 5 of 14 tested states' relaxation volumes in this host by 12 to 26%.", "A charged state's volume from the pressure series' energies is rough in this host. A level that involves a strongly relaxed state can depend on the cell. ", "By the search it can also take the charge -3, at which it wasn't strained.", "All the methods share a supercell and k-point that needn't have the host's symmetry. Where an unpaired electron has nearly equal orbitals to choose from, that can pick one or turn the dipole."], "host_crystal": {"space_group": "P3_221", "a_b_c_Å": {"HSE06": [4.982, 4.982, 5.467], "DD-r²SCAN": [4.904, 4.904, 5.392], "r²SCAN": [4.919, 4.919, 5.416]}, "volume_per_atom_Å3": {"HSE06": 13.06, "DD-r²SCAN": 12.48, "r²SCAN": 12.61}, "bulk_modulus_GPa": {"HSE06": 32, "DD-r²SCAN": 36, "r²SCAN": 38}, "elastic_constants_in_HSE06_GPa": {"C11": 87, "C12": -3, "C13": 7, "C14": 20, "C24": -20, "C33": 94, "C44": 55, "C56": 20, "C66": 45}, "band_gap_eV": {"HSE06": 7.7, "DD-r²SCAN": 10.63, "r²SCAN": 6.61}, "gap_under_pressure_meV_per_GPa": {"HSE06": 105.0, "DD-r²SCAN": 129.0, "r²SCAN": 93.1, "G₀W₀": 77.2}, "dipole_to_add_per_unit_charge_for_the_conduction_band_in_HSE06_eV": [3.5, 3.5, 3.0, 0.0, 0.0, 0.0]}, "states": [{"charge": 1, "net_spin_μB": 0, "structure_in_HSE06": {"point_group_within_0.1_Å": "1", "in_words": "One As has 4 O at 1.66 to 1.72 Å, and lies 0.37 Å from a site of Si, which in the perfect crystal has 4 neighbours at a mean 1.61 Å. One O has 1 O at 1.44 Å and 1 Si at 1.67 Å, and lies 0.67 Å from a site of O, which in the perfect crystal has 2 neighbours at a mean 1.61 Å. One O lies between the sites, with 1 O at 1.44 Å and 1 As at 1.72 Å. The host's other largest moves are O by 0.60 Å, O by 0.37 Å, O by 0.34 Å and Si by 0.33 Å.", "nearest_atoms_Å": ["O 0.45 -0.30 -1.07", "O -0.42 -0.55 0.05", "As -0.09 0.88 0.95", "O -0.48 2.24 0.09", "O -1.01 0.54 2.29", "O 1.50 1.04 1.37", "Si 1.33 -1.68 -1.39", "O 2.28 -1.02 -2.49", "O -2.59 1.83 3.76"]}, "Bader_charges_and_volumes_in_HSE06": "As +3.03 e and 6.9 Å³; O -0.80 e and 13.6 Å³; O -0.61 e and 14.0 Å³; the perfect host's O -1.68 e and 18.2 Å³; the perfect host's Si +3.35 e and 2.7 Å³", "elastic_dipole_eV": {"HSE06": [1.2, -0.1, 5.4, 2.8, -5.9, -3.0], "DD-r²SCAN": [1.5, 0.1, 6.5, 2.8, -6.2, -2.6], "r²SCAN": [1.7, 0.9, 7.0, 2.6, -5.9, -2.1]}, "relaxation_volume_Å3": {"HSE06": 9.7, "DD-r²SCAN": 10.7, "r²SCAN": 11.9}, "relaxation_volume_with_the_Fermi_level_at_the_conduction_band_Å3": {"HSE06": 26.5, "DD-r²SCAN": 31.3, "r²SCAN": 26.8}, "slopes_of_the_formation_energy": {"meV_per_%_of_biaxial_strain": {"(0 0 1)": {"HSE06": -3, "DD-r²SCAN": -5, "r²SCAN": -9}}, "meV_per_%_of_strain_under_uniaxial_stress": {"[1 0 0]": {"HSE06": 3, "DD-r²SCAN": 1, "r²SCAN": 1}, "[1 1 0]": {"HSE06": 4, "DD-r²SCAN": -1, "r²SCAN": -2}, "[0 1 0]": {"HSE06": -11, "DD-r²SCAN": -7, "r²SCAN": -10}}}}, {"charge": 0, "net_spin_μB": 1, "structure_in_HSE06": {"point_group_within_0.04_Å": "1", "in_words": "One As has 5 O at 1.71 to 1.78 Å, and lies on a site of Si, which in the perfect crystal has 4 neighbours at a mean 1.61 Å. One O lies between the sites, with 1 Si at 1.61 Å and 1 As at 1.78 Å. One O lies between the sites, with 1 As at 1.72 Å. A site of O, which in the perfect crystal has 2 neighbours at a mean 1.61 Å, is empty, with 1 As at 1.51 Å and 1 Si at 1.91 Å from its middle. The host's other largest moves are O by 0.64 Å, O by 0.62 Å, O by 0.37 Å and O by 0.33 Å. The largest moments, in μB, are 0.79 on O and 0.15 on O.", "nearest_atoms_Å": ["O -1.03 -0.09 -0.44", "O 0.89 0.69 0.36", "As 0.30 -0.92 0.40", "Si -1.43 1.04 -1.53", "O -0.69 -1.49 1.67", "O 0.35 -2.14 -0.80", "O 1.85 -1.38 1.07", "O -2.38 0.22 -2.55", "O 2.52 -2.70 3.20", "O -3.31 -0.98 -4.60"]}, "Bader_charges_and_volumes_in_HSE06": "As +3.10 e and 6.3 Å³; O -1.42 e and 15.0 Å³; O -0.69 e and 15.6 Å³", "elastic_dipole_eV": {"HSE06": [2.8, 1.4, 3.5, 1.0, 0.1, -1.0], "DD-r²SCAN": [3.2, 2.7, 4.1, 0.5, 0.2, -0.3], "r²SCAN": [3.5, 2.9, 4.1, 0.4, 1.0, -0.1]}, "relaxation_volume_Å3": {"HSE06": 12.6, "DD-r²SCAN": 14.4, "r²SCAN": 14.4}, "slopes_of_the_formation_energy": {"meV_per_%_of_biaxial_strain": {"(0 0 1)": {"HSE06": -37, "DD-r²SCAN": -51, "r²SCAN": -54}}, "meV_per_%_of_strain_under_uniaxial_stress": {"[1 0 0]": {"HSE06": -21, "DD-r²SCAN": -23, "r²SCAN": -24}, "[1 1 0]": {"HSE06": -7, "DD-r²SCAN": -18, "r²SCAN": -17}, "[0 1 0]": {"HSE06": -25, "DD-r²SCAN": -25, "r²SCAN": -26}}}}, {"charge": -1, "net_spin_μB": 0, "structure_in_HSE06": {"point_group_within_0.1_Å": "1", "in_words": "One As has 5 O at 1.72 to 1.79 Å, and lies 0.33 Å from a site of Si, which in the perfect crystal has 4 neighbours at a mean 1.61 Å. One O lies between the sites, with 1 As at 1.72 Å and 1 Si at 1.86 Å. One O lies between the sites, with 1 Si at 1.70 Å and 1 As at 1.78 Å. A site of O, which in the perfect crystal has 2 neighbours at a mean 1.61 Å, is empty, with 1 As at 1.29 Å and 1 Si at 1.56 Å from its middle. A site of O, which in the perfect crystal has 2 neighbours at a mean 1.61 Å, is empty, with 1 Si at 1.53 Å and 1 Si at 1.71 Å from its middle. In all, the count of empty sites is 2, and that of guests and atoms off their own sites 4. The host's other largest moves are O by 0.58 Å and O by 0.44 Å.", "nearest_atoms_Å": ["As -0.87 1.37 -0.68", "O -0.43 1.21 0.97", "O 0.05 -0.15 -0.79", "O 0.89 -2.02 0.43", "Si 0.34 -0.47 0.86", "Si 1.52 -2.84 -0.77", "O 0.10 2.21 -1.85", "O -2.17 0.68 -1.62", "O -1.92 2.78 -0.34", "O 2.66 -3.77 -0.10", "O 3.03 -6.28 0.14"]}, "Bader_charges_and_volumes_in_HSE06": "As +3.01 e and 6.6 Å³; O -1.34 e and 15.1 Å³; O -1.44 e and 15.0 Å³", "elastic_dipole_eV": {"HSE06": [7.8, 9.0, -0.5, 0.0, 1.8, -1.2], "DD-r²SCAN": [9.1, 10.5, 0.3, 0.2, 2.3, -1.4], "r²SCAN": [8.8, 10.5, 1.2, 0.3, 2.2, -1.7]}, "relaxation_volume_Å3": {"HSE06": 29.3, "DD-r²SCAN": 31.7, "r²SCAN": 31.0}, "relaxation_volume_with_the_Fermi_level_at_the_conduction_band_Å3": {"HSE06": 12.5, "DD-r²SCAN": 11.0, "r²SCAN": 16.1}, "slopes_of_the_formation_energy": {"meV_per_%_of_biaxial_strain": {"(0 0 1)": {"HSE06": -169, "DD-r²SCAN": -196, "r²SCAN": -191}}, "meV_per_%_of_strain_under_uniaxial_stress": {"[1 0 0]": {"HSE06": -75, "DD-r²SCAN": -75, "r²SCAN": -69}, "[1 1 0]": {"HSE06": -67, "DD-r²SCAN": -65, "r²SCAN": -61}, "[0 1 0]": {"HSE06": -100, "DD-r²SCAN": -110, "r²SCAN": -109}}}}], "levels": [{"transition": "(+1/0)", "above_the_valence_band_eV": {"HSE06": 2.27, "DD-r²SCAN": 3.63, "r²SCAN": 1.24}, "growth_of_its_distance_from_the_valence_band_meV_per_GPa": {"HSE06": 18, "DD-r²SCAN": 24, "r²SCAN": 16}, "growth_of_its_distance_from_the_conduction_band_meV_per_GPa": {"HSE06": 87, "DD-r²SCAN": 105, "r²SCAN": 77}}, {"transition": "(0/-1)", "above_the_valence_band_eV": {"HSE06": 2.76, "DD-r²SCAN": 4.79, "r²SCAN": 2.12}, "growth_of_its_distance_from_the_valence_band_meV_per_GPa": {"HSE06": 105, "DD-r²SCAN": 108, "r²SCAN": 103}, "growth_of_its_distance_from_the_conduction_band_meV_per_GPa": {"HSE06": 0, "DD-r²SCAN": 21, "r²SCAN": -10}}], "agreement_of_the_methods": "Each of the defect's volumes and slopes has 3 methods. Of the 19 that aren't close to zero, they differ on the sign of 1 (the shift of (0/-1) from the conduction band), and their range is a median 15% of the largest size. They agree on the order of the charges' volumes.", "series_in_HSE06": {"hydrostatic_pressure": {"volume_change_%": [-1.5, 0.0, 1.5], "pressure_GPa": [0.52, 0.0, -0.45], "band_gap_eV": [7.754, 7.702, 7.649], "charge_+1": {"change_in_formation_energy_meV": [33, 0, -24], "the_same_at_the_conduction_band_meV": [84, 0, -77], "mean_distance_from_As_to_its_4_nearest_O_Å": [1.673, 1.673, 1.673], "mean_distance_from_O_to_its_1_nearest_O_Å": [1.436, 1.436, 1.436]}, "charge_0": {"change_in_formation_energy_meV": [40, 0, -33], "mean_distance_from_As_to_its_5_nearest_O_Å": [1.733, 1.733, 1.734], "mean_distance_from_O_to_its_1_nearest_Si_Å": [1.615, 1.615, 1.615], "mean_distance_from_O_to_its_1_nearest_As_Å": [1.714, 1.715, 1.716]}, "charge_-1": {"change_in_formation_energy_meV": [94, 0, -87], "mean_distance_from_As_to_its_5_nearest_O_Å": [1.755, 1.756, 1.757], "mean_distance_from_O_to_its_1_nearest_As_Å": [1.716, 1.716, 1.716], "mean_distance_from_O_to_its_1_nearest_Si_Å": [1.697, 1.699, 1.701]}, "(+1/0)_above_the_valence_band_eV": [2.279, 2.271, 2.261], "(0/-1)_above_the_valence_band_eV": [2.808, 2.755, 2.702]}, "biaxial_strain_on_(0 0 1)": {"strain_%": [-2.0, -1.0, 0.0, 1.0, 2.0], "stress_GPa": [-1.82, -0.88, 0.0, 0.78, 1.53], "volume_change_per_unit_strain": 1.85, "band_gap_eV": [7.834, 7.768, 7.702, 7.633, 7.55], "rise_of_the_valence_top_beyond_its_mean_slope_meV": [-1, -1, 0, 4, 21], "charge_+1": {"change_in_formation_energy_meV": [15, 6, 0, 1, 18], "the_same_at_the_conduction_band_meV": [147, 71, 0, -68, -134], "mean_distance_from_As_to_its_4_nearest_O_Å": [1.672, 1.673, 1.673, 1.674, 1.674], "mean_distance_from_O_to_its_1_nearest_O_Å": [1.437, 1.436, 1.436, 1.435, 1.434]}, "charge_0": {"change_in_formation_energy_meV": [95, 42, 0, -31, -47], "mean_distance_from_As_to_its_5_nearest_O_Å": [1.731, 1.732, 1.733, 1.735, 1.736], "mean_distance_from_O_to_its_1_nearest_Si_Å": [1.614, 1.615, 1.615, 1.615, 1.615], "mean_distance_from_O_to_its_1_nearest_As_Å": [1.713, 1.714, 1.715, 1.716, 1.717]}, "charge_-1": {"change_in_formation_energy_meV": [358, 175, 0, -165, -321], "mean_distance_from_As_to_its_5_nearest_O_Å": [1.753, 1.754, 1.756, 1.758, 1.76], "mean_distance_from_O_to_its_1_nearest_As_Å": [1.722, 1.719, 1.716, 1.713, 1.711], "mean_distance_from_O_to_its_1_nearest_Si_Å": [1.703, 1.7, 1.699, 1.698, 1.698]}, "(+1/0)_above_the_valence_band_eV": [2.35, 2.307, 2.271, 2.239, 2.206], "(0/-1)_above_the_valence_band_eV": [3.019, 2.889, 2.755, 2.621, 2.481]}, "uniaxial_stress_along_[1 0 0]_unless_another_is_named": {"strain_%": [-1.0, 0.0, 1.0], "stress_GPa": [-0.8, 0.0, 0.8], "volume_change_per_unit_strain": 0.89, "band_gap_eV": [7.733, 7.702, 7.657], "rise_of_the_valence_top_beyond_its_mean_slope_meV": [0, 0, 13], "charge_+1": {"direction": ["[1 1 0]", null, "[0 1 0]"], "change_in_formation_energy_meV": [-1, 0, -1], "the_same_at_the_conduction_band_meV": [30, 0, -46], "mean_distance_from_As_to_its_4_nearest_O_Å": [1.673, 1.673, 1.674], "mean_distance_from_O_to_its_1_nearest_O_Å": [1.435, 1.436, 1.435]}, "charge_0": {"direction": ["[1 1 0]", null, "[0 1 0]"], "change_in_formation_energy_meV": [9, 0, -23], "mean_distance_from_As_to_its_5_nearest_O_Å": [1.733, 1.733, 1.734], "mean_distance_from_O_to_its_1_nearest_Si_Å": [1.616, 1.615, 1.616], "mean_distance_from_O_to_its_1_nearest_As_Å": [1.714, 1.715, 1.716]}, "charge_-1": {"direction": ["[1 1 0]", null, "[0 1 0]"], "change_in_formation_energy_meV": [68, 0, -108], "mean_distance_from_As_to_its_5_nearest_O_Å": [1.755, 1.756, 1.757], "mean_distance_from_O_to_its_1_nearest_As_Å": [1.717, 1.716, 1.714], "mean_distance_from_O_to_its_1_nearest_Si_Å": [1.699, 1.699, 1.696]}, "(+1/0)_above_the_valence_band_eV": [2.281, 2.271, 2.249], "(0/-1)_above_the_valence_band_eV": [2.814, 2.755, 2.67]}}, "run_times": ["HSE06 relaxation and search for lower states of the perfect supercell, in the DFT code (144 atoms): 24 s on one H200.", "HSE06 relaxation and search for lower states, in the DFT code, 3 runs (145 atoms): 23 to 38 s each on one H200.", "HSE06 relaxations and searches for lower states under strain of the perfect supercell, in the DFT code, 2 runs (144 atoms): 36 to 37 s each on one H100.", "HSE06 relaxations and searches for lower states under strain of the perfect supercell, in the DFT code, 2 runs (144 atoms): 38 to 68 s each on one H200.", "HSE06 relaxations and searches for lower states under strain, in the DFT code, 3 runs (145 atoms): 125 to 139 s each on one H200.", "DD-r²SCAN relaxation and search for lower states of the perfect supercell, in the DFT code (144 atoms): 47 s on one H200.", "DD-r²SCAN relaxation and search for lower states, in the DFT code, 3 runs (145 atoms): 36 to 53 s each on one H200.", "r²SCAN relaxation and search for lower states of the perfect supercell, in the DFT code (144 atoms): 97 s on 8 vCPUs (AMD EPYC).", "r²SCAN relaxation and search for lower states, in the DFT code, 3 runs (145 atoms): 153 to 213 s each on 8 vCPUs (AMD EPYC, Intel Xeon)."]}